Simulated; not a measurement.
{"series": "Ordered monolayers: R = pentafluorophenyl; bare monoclinic HfO₂(001); 3.79 molecules per nm²", "what_changes": "the head", "about": "These values are gathered from the members' own records, and the series may have further members that aren't given here. A pair of members is compared in the methods that have both. The methods disagree on it if two put it in opposite orders, each by more than any stated margin, and it's otherwise too close to tell if one is within that margin. Signs are counted likewise. A percentage is null where the mean size is within the margin. Agreement between methods doesn't show that they're right.", "quantities": [{"quantity": "the energy of the equation, per molecule, in eV", "methods_and_checks": ["Plane-wave PAW DFT in VASP 6.6.1, at 0 K with no vibrations. rev-vdW-DF2 relaxed the structures, and r²SCAN+rVV10, optB88-vdW and BEEF-vdW are single points on those. These calculations missed our marks against measured monolayers, as their changes of work function are off by 69 to 87%, mostly too negative, and their energies are unchecked. A second, harder search of 55 random layers found a packing over 0.1 eV lower for 3 of them, by up to 0.3 eV (16%). It moved their changes of work function, which depend strongly on the packing, by about 0.14 eV (12%) on average, and by up to 1.6 eV."], "members": [{"member": "R–COOH → RCOO* + H*", "note": "One of the face's O has moved by 0.8 Å under the layer, and the values include that change of the face.", "rev-vdW-DF2": -2.73, "r²SCAN+rVV10": -3.14, "optB88-vdW": -3.1, "BEEF-vdW": -2.12}, {"member": "R–PO(OH)₂ → RPO₃H* + H*", "note": "Protons moved as it relaxed. In each cell the molecules have given 4 to the face, where by the equation they give 2. The values are of the relaxed structure. One of the face's O has moved by 1.2 Å under the layer, and the values include that change of the face.", "rev-vdW-DF2": -3.53, "r²SCAN+rVV10": -4.09, "optB88-vdW": -3.86, "BEEF-vdW": -2.52}, {"member": "R–SH → RS* + H*", "rev-vdW-DF2": -1.64, "r²SCAN+rVV10": -2.0, "optB88-vdW": -1.9, "BEEF-vdW": -1.16}], "agreement": {"margin": 0.1, "all methods": {"on_each_member's_sign": {"agree": 3, "disagree": 0}, "on_each_pair's_order": {"agree": 3, "disagree": 0}}, "r²SCAN+rVV10 against rev-vdW-DF2": {"on_each_member's_sign": {"agree": 3, "disagree": 0}, "on_each_pair's_order": {"agree": 3, "disagree": 0}, "mean_difference": -0.443, "mean_absolute_difference_as_percent_of_the_mean_size": 16.8, "mean_absolute_difference_in_changes_between_members_as_percent_of_their_mean_size": 10.6}, "optB88-vdW against rev-vdW-DF2": {"on_each_member's_sign": {"agree": 3, "disagree": 0}, "on_each_pair's_order": {"agree": 3, "disagree": 0}, "mean_difference": -0.32, "mean_absolute_difference_as_percent_of_the_mean_size": 12.2, "mean_absolute_difference_in_changes_between_members_as_percent_of_their_mean_size": 5.8}, "BEEF-vdW against rev-vdW-DF2": {"on_each_member's_sign": {"agree": 3, "disagree": 0}, "on_each_pair's_order": {"agree": 3, "disagree": 0}, "mean_difference": 0.7, "mean_absolute_difference_as_percent_of_the_mean_size": 26.6, "mean_absolute_difference_in_changes_between_members_as_percent_of_their_mean_size": 28.0}}}, {"quantity": "the change of work function, in eV", "methods_and_checks": ["Plane-wave PAW DFT in VASP 6.6.1, at 0 K with no vibrations. rev-vdW-DF2 relaxed the structures, and r²SCAN+rVV10, optB88-vdW and BEEF-vdW are single points on those. These calculations missed our marks against measured monolayers, as their changes of work function are off by 69 to 87%, mostly too negative, and their energies are unchecked. A second, harder search of 55 random layers found a packing over 0.1 eV lower for 3 of them, by up to 0.3 eV (16%). It moved their changes of work function, which depend strongly on the packing, by about 0.14 eV (12%) on average, and by up to 1.6 eV."], "members": [{"member": "R–COOH → RCOO* + H*", "note": "One of the face's O has moved by 0.8 Å under the layer, and the values include that change of the face.", "rev-vdW-DF2": -1.17, "r²SCAN+rVV10": -1.23, "optB88-vdW": -1.16, "BEEF-vdW": -1.1}, {"member": "R–PO(OH)₂ → RPO₃H* + H*", "note": "Protons moved as it relaxed. In each cell the molecules have given 4 to the face, where by the equation they give 2. The values are of the relaxed structure. One of the face's O has moved by 1.2 Å under the layer, and the values include that change of the face.", "rev-vdW-DF2": -0.86, "r²SCAN+rVV10": -0.88, "optB88-vdW": -0.84, "BEEF-vdW": -0.73}, {"member": "R–SH → RS* + H*", "rev-vdW-DF2": 0.2, "r²SCAN+rVV10": 0.2, "optB88-vdW": 0.22, "BEEF-vdW": 0.31}], "agreement": {"margin": 0.3, "all methods": {"on_each_member's_sign": {"agree": 2, "disagree": 0, "too_close_to_tell": 1}, "on_each_pair's_order": {"agree": 3, "disagree": 0}}, "r²SCAN+rVV10 against rev-vdW-DF2": {"on_each_member's_sign": {"agree": 2, "disagree": 0, "too_close_to_tell": 1}, "on_each_pair's_order": {"agree": 3, "disagree": 0}, "mean_difference": -0.0267, "mean_absolute_difference_as_percent_of_the_mean_size": 3.6, "mean_absolute_difference_in_changes_between_members_as_percent_of_their_mean_size": 4.4}, "optB88-vdW against rev-vdW-DF2": {"on_each_member's_sign": {"agree": 2, "disagree": 0, "too_close_to_tell": 1}, "on_each_pair's_order": {"agree": 3, "disagree": 0}, "mean_difference": 0.0167, "mean_absolute_difference_as_percent_of_the_mean_size": 2.2, "mean_absolute_difference_in_changes_between_members_as_percent_of_their_mean_size": 0.7}, "BEEF-vdW against rev-vdW-DF2": {"on_each_member's_sign": {"agree": 2, "disagree": 0, "too_close_to_tell": 1}, "on_each_pair's_order": {"agree": 3, "disagree": 0}, "mean_difference": 0.103, "mean_absolute_difference_as_percent_of_the_mean_size": 13.9, "mean_absolute_difference_in_changes_between_members_as_percent_of_their_mean_size": 4.4}}}]}